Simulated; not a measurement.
{"series": "The ideal strength of C11b crystals in biaxial tension in (1 1 0)", "what_changes": "the crystal", "about": "These values are gathered from the members' own records, and the series may have further members that aren't given here. A pair of members is compared in the methods that have both. The methods disagree on it if two put it in opposite orders, each by more than any stated margin, and it's otherwise too close to tell if one is within that margin. Signs are counted likewise. A percentage is null where the mean size is within the margin. Agreement between methods doesn't show that they're right.", "quantities": [{"quantity": "the peak stress, in GPa", "methods_and_checks": ["The ideal strength is the first peak of the true stress against the engineering strain, along a path that keeps the cell's periodicity and the symmetry that the load leaves. It is an upper bound for a crystal with no defects, and real ones usually fail far below it. Each functional followed its own path in VASP 6.6.1 (a patched build). Values of this sort haven't been checked against measurements."], "members": [{"member": "C11b MoSi2", "note": "In r²SCAN the path becomes unstable at about 8.6% strain and 29.6 GPa, which is 86% of its highest stress, by a soft phonon at q = (0, 0, 1). Beyond that the crystal would leave this path. It may fail there, or turn into a less symmetric form that carries more, which wasn't followed.", "r2SCAN": 34.6, "PBEsol": 34.5, "RPBE": 30.9}, {"member": "C11b WSi2", "note": "In r²SCAN the path becomes unstable at about 8.7% strain and 31.8 GPa, which is 86% of its highest stress, by a soft phonon at q = (0, 0, 1). Beyond that the crystal would leave this path. It may fail there, or turn into a less symmetric form that carries more, which wasn't followed.", "r2SCAN": 36.8, "PBEsol": 36.4, "RPBE": 32.7}], "agreement": {"margin": 0.2, "all methods": {"on_each_member's_sign": {"agree": 2, "disagree": 0}, "on_each_pair's_order": {"agree": 1, "disagree": 0}}, "PBEsol against r2SCAN": {"on_each_member's_sign": {"agree": 2, "disagree": 0}, "on_each_pair's_order": {"agree": 1, "disagree": 0}, "mean_difference": -0.25, "mean_absolute_difference_as_percent_of_the_mean_size": 0.7, "mean_absolute_difference_in_changes_between_members_as_percent_of_their_mean_size": 13.6}, "RPBE against r2SCAN": {"on_each_member's_sign": {"agree": 2, "disagree": 0}, "on_each_pair's_order": {"agree": 1, "disagree": 0}, "mean_difference": -3.9, "mean_absolute_difference_as_percent_of_the_mean_size": 10.9, "mean_absolute_difference_in_changes_between_members_as_percent_of_their_mean_size": 18.2}}}, {"quantity": "the strain at the peak, in per cent", "methods_and_checks": ["The ideal strength is the first peak of the true stress against the engineering strain, along a path that keeps the cell's periodicity and the symmetry that the load leaves. It is an upper bound for a crystal with no defects, and real ones usually fail far below it. Each functional followed its own path in VASP 6.6.1 (a patched build). Values of this sort haven't been checked against measurements."], "members": [{"member": "C11b MoSi2", "note": "In r²SCAN the path becomes unstable at about 8.6% strain and 29.6 GPa, which is 86% of its highest stress, by a soft phonon at q = (0, 0, 1). Beyond that the crystal would leave this path. It may fail there, or turn into a less symmetric form that carries more, which wasn't followed.", "r2SCAN": 14.0, "PBEsol": 14.0, "RPBE": 14.0}, {"member": "C11b WSi2", "note": "In r²SCAN the path becomes unstable at about 8.7% strain and 31.8 GPa, which is 86% of its highest stress, by a soft phonon at q = (0, 0, 1). Beyond that the crystal would leave this path. It may fail there, or turn into a less symmetric form that carries more, which wasn't followed.", "r2SCAN": 14.0, "PBEsol": 15.0, "RPBE": 14.0}], "agreement": {"margin": 2.0, "all methods": {"on_each_member's_sign": {"agree": 2, "disagree": 0}, "on_each_pair's_order": {"agree": 0, "disagree": 0, "too_close_to_tell": 1}}, "PBEsol against r2SCAN": {"on_each_member's_sign": {"agree": 2, "disagree": 0}, "on_each_pair's_order": {"agree": 0, "disagree": 0, "too_close_to_tell": 1}, "mean_difference": 0.5, "mean_absolute_difference_as_percent_of_the_mean_size": 3.6, "mean_absolute_difference_in_changes_between_members_as_percent_of_their_mean_size": null}, "RPBE against r2SCAN": {"on_each_member's_sign": {"agree": 2, "disagree": 0}, "on_each_pair's_order": {"agree": 0, "disagree": 0, "too_close_to_tell": 1}, "mean_difference": 0.0, "mean_absolute_difference_as_percent_of_the_mean_size": 0.0, "mean_absolute_difference_in_changes_between_members_as_percent_of_their_mean_size": null}}}]}